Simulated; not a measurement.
{"series": "Diffusion of Sn along the Σ5 (310)[001] symmetric tilt boundary of metals", "what_changes": "the host", "about": "These values are gathered from the members' own records, and the series may have further members that aren't given here. A pair of members is compared in the methods that have both. The methods disagree on it if two put it in opposite orders, each by more than any stated margin, and it's otherwise too close to tell if one is within that margin. Signs are counted likewise. A percentage is null where the mean size is within the margin. Agreement between methods doesn't show that they're right.", "quantities": [{"quantity": "activation energy in the easiest direction, in eV", "methods_and_checks": [{"for": ["Ni (fcc)"], "about": "Each activation energy counts from the lowest state in its own cell, so a boundary that binds the mover can have a higher one than the crystal and still carry more. H, B, C, N and O were made to travel only as interstitials. This sort missed its lab check, of activation energies in metals. Differences between guests in one metal were off by 0.41 eV, or 148% of their measured size. Differences between metals' self-diffusion were off by 0.50 eV, or 54% of their measured size. Most guests' measurements are of the triple product, which includes segregation, and were compared with the route's top over the guest in the perfect crystal. The median of three of our higher-energy boundaries stood for a polycrystal. Each was taken in its easiest direction, though a real polycrystal needs the harder ones too."}, {"for": ["Mo (bcc)", "Rh (fcc)", "Ir (fcc)"], "about": "r²SCAN forms and saddles in the DFT code, from a learned potential's search, with the other methods as single points on those structures, scaled to their own lattices. They're at 0 K, with one defect in a small periodic cell. Each activation energy counts from the lowest state in its own cell, so a boundary that binds the mover can have a higher one than the crystal and still carry more. H, B, C, N and O were made to travel only as interstitials. This sort missed its lab check, of activation energies in metals. Differences between guests in one metal were off by 0.41 eV, or 148% of their measured size. Differences between metals' self-diffusion were off by 0.50 eV, or 54% of their measured size. Most guests' measurements are of the triple product, which includes segregation, and were compared with the route's top over the guest in the perfect crystal. The median of three of our higher-energy boundaries stood for a polycrystal. Each was taken in its easiest direction, though a real polycrystal needs the harder ones too."}], "members": [{"member": "Ni (fcc)"}, {"member": "Mo (bcc)", "note": "For Sn as an interstitial, or on a site beside an interstitial Mo atom, at the boundary: in this narrow cell it can travel through its periodic image, by a closed row of displaced atoms or by leaving a part of itself behind, which is no lone defect's route. Such forms, and the hops whose proposed paths do so, were set aside. For Sn as an interstitial, or on a site beside an interstitial Mo atom, at the boundary: its highest hop along [001] moves 5 atoms at once, by 8.6 Å in all, in a cell only 9.3 Å wide, so its barrier may depend on that width.", "r²SCAN": 3.15, "PBEsol": 3.06, "RPBE": 2.9}, {"member": "Rh (fcc)", "note": "For Sn as an interstitial, or on a site beside an interstitial Rh atom, at the boundary: in this narrow cell it can travel through its periodic image, by a closed row of displaced atoms or by leaving a part of itself behind, which is no lone defect's route. Such forms, and the hops whose proposed paths do so, were set aside. For Sn as an interstitial, or on a site beside an interstitial Rh atom, at the boundary: its highest hop along [001] moves 7 atoms at once, by 10.6 Å in all, in a cell only 9.7 Å wide, so its barrier may depend on that width.", "r²SCAN": 1.72, "PBEsol": 1.86, "RPBE": 1.58}, {"member": "Ir (fcc)", "r²SCAN": 2.67, "PBEsol": 2.77, "RPBE": 2.51}]}, {"quantity": "segregation energy of the lowest state, in eV (negative where it's bound)", "methods_and_checks": [{"for": ["Ni (fcc)"], "about": "Each activation energy counts from the lowest state in its own cell, so a boundary that binds the mover can have a higher one than the crystal and still carry more. H, B, C, N and O were made to travel only as interstitials. This sort missed its lab check, of activation energies in metals. Differences between guests in one metal were off by 0.41 eV, or 148% of their measured size. Differences between metals' self-diffusion were off by 0.50 eV, or 54% of their measured size. Most guests' measurements are of the triple product, which includes segregation, and were compared with the route's top over the guest in the perfect crystal. The median of three of our higher-energy boundaries stood for a polycrystal. Each was taken in its easiest direction, though a real polycrystal needs the harder ones too."}, {"for": ["Mo (bcc)", "Rh (fcc)", "Ir (fcc)"], "about": "r²SCAN forms and saddles in the DFT code, from a learned potential's search, with the other methods as single points on those structures, scaled to their own lattices. They're at 0 K, with one defect in a small periodic cell. Each activation energy counts from the lowest state in its own cell, so a boundary that binds the mover can have a higher one than the crystal and still carry more. H, B, C, N and O were made to travel only as interstitials. This sort missed its lab check, of activation energies in metals. Differences between guests in one metal were off by 0.41 eV, or 148% of their measured size. Differences between metals' self-diffusion were off by 0.50 eV, or 54% of their measured size. Most guests' measurements are of the triple product, which includes segregation, and were compared with the route's top over the guest in the perfect crystal. The median of three of our higher-energy boundaries stood for a polycrystal. Each was taken in its easiest direction, though a real polycrystal needs the harder ones too."}], "members": [{"member": "Ni (fcc)"}, {"member": "Mo (bcc)", "note": "For Sn as an interstitial, or on a site beside an interstitial Mo atom, at the boundary: in this narrow cell it can travel through its periodic image, by a closed row of displaced atoms or by leaving a part of itself behind, which is no lone defect's route. Such forms, and the hops whose proposed paths do so, were set aside. For Sn as an interstitial, or on a site beside an interstitial Mo atom, at the boundary: its highest hop along [001] moves 5 atoms at once, by 8.6 Å in all, in a cell only 9.3 Å wide, so its barrier may depend on that width.", "r²SCAN": -0.65, "PBEsol": -0.65, "RPBE": -0.67}, {"member": "Rh (fcc)", "note": "For Sn as an interstitial, or on a site beside an interstitial Rh atom, at the boundary: in this narrow cell it can travel through its periodic image, by a closed row of displaced atoms or by leaving a part of itself behind, which is no lone defect's route. Such forms, and the hops whose proposed paths do so, were set aside. For Sn as an interstitial, or on a site beside an interstitial Rh atom, at the boundary: its highest hop along [001] moves 7 atoms at once, by 10.6 Å in all, in a cell only 9.7 Å wide, so its barrier may depend on that width.", "r²SCAN": -0.52, "PBEsol": -0.64, "RPBE": -0.52}, {"member": "Ir (fcc)", "r²SCAN": -1.11, "PBEsol": -1.25, "RPBE": -1.14}]}, {"quantity": "activation energy in the easiest direction less the perfect crystal's, in eV", "methods_and_checks": [{"for": ["Ni (fcc)"], "about": "Each activation energy counts from the lowest state in its own cell, so a boundary that binds the mover can have a higher one than the crystal and still carry more. H, B, C, N and O were made to travel only as interstitials. This sort missed its lab check, of activation energies in metals. Differences between guests in one metal were off by 0.41 eV, or 148% of their measured size. Differences between metals' self-diffusion were off by 0.50 eV, or 54% of their measured size. Most guests' measurements are of the triple product, which includes segregation, and were compared with the route's top over the guest in the perfect crystal. The median of three of our higher-energy boundaries stood for a polycrystal. Each was taken in its easiest direction, though a real polycrystal needs the harder ones too."}, {"for": ["Mo (bcc)", "Rh (fcc)", "Ir (fcc)"], "about": "r²SCAN forms and saddles in the DFT code, from a learned potential's search, with the other methods as single points on those structures, scaled to their own lattices. They're at 0 K, with one defect in a small periodic cell. Each activation energy counts from the lowest state in its own cell, so a boundary that binds the mover can have a higher one than the crystal and still carry more. H, B, C, N and O were made to travel only as interstitials. This sort missed its lab check, of activation energies in metals. Differences between guests in one metal were off by 0.41 eV, or 148% of their measured size. Differences between metals' self-diffusion were off by 0.50 eV, or 54% of their measured size. Most guests' measurements are of the triple product, which includes segregation, and were compared with the route's top over the guest in the perfect crystal. The median of three of our higher-energy boundaries stood for a polycrystal. Each was taken in its easiest direction, though a real polycrystal needs the harder ones too."}], "members": [{"member": "Ni (fcc)"}, {"member": "Mo (bcc)", "note": "For Sn as an interstitial, or on a site beside an interstitial Mo atom, at the boundary: in this narrow cell it can travel through its periodic image, by a closed row of displaced atoms or by leaving a part of itself behind, which is no lone defect's route. Such forms, and the hops whose proposed paths do so, were set aside. For Sn as an interstitial, or on a site beside an interstitial Mo atom, at the boundary: its highest hop along [001] moves 5 atoms at once, by 8.6 Å in all, in a cell only 9.3 Å wide, so its barrier may depend on that width.", "r²SCAN": -1.0, "PBEsol": -0.93, "RPBE": -0.81}, {"member": "Rh (fcc)", "note": "For Sn as an interstitial, or on a site beside an interstitial Rh atom, at the boundary: in this narrow cell it can travel through its periodic image, by a closed row of displaced atoms or by leaving a part of itself behind, which is no lone defect's route. Such forms, and the hops whose proposed paths do so, were set aside. For Sn as an interstitial, or on a site beside an interstitial Rh atom, at the boundary: its highest hop along [001] moves 7 atoms at once, by 10.6 Å in all, in a cell only 9.7 Å wide, so its barrier may depend on that width.", "r²SCAN": -1.7, "PBEsol": -1.89, "RPBE": -1.59}, {"member": "Ir (fcc)", "r²SCAN": -1.21, "PBEsol": -1.44, "RPBE": -1.11}]}, {"quantity": "activation energy of that mover's dilute flux in the easiest direction less the perfect crystal's, in eV (with the segregation energy counted)", "methods_and_checks": [{"for": ["Ni (fcc)"], "about": "Each activation energy counts from the lowest state in its own cell, so a boundary that binds the mover can have a higher one than the crystal and still carry more. H, B, C, N and O were made to travel only as interstitials. This sort missed its lab check, of activation energies in metals. Differences between guests in one metal were off by 0.41 eV, or 148% of their measured size. Differences between metals' self-diffusion were off by 0.50 eV, or 54% of their measured size. Most guests' measurements are of the triple product, which includes segregation, and were compared with the route's top over the guest in the perfect crystal. The median of three of our higher-energy boundaries stood for a polycrystal. Each was taken in its easiest direction, though a real polycrystal needs the harder ones too."}, {"for": ["Mo (bcc)", "Rh (fcc)", "Ir (fcc)"], "about": "r²SCAN forms and saddles in the DFT code, from a learned potential's search, with the other methods as single points on those structures, scaled to their own lattices. They're at 0 K, with one defect in a small periodic cell. Each activation energy counts from the lowest state in its own cell, so a boundary that binds the mover can have a higher one than the crystal and still carry more. H, B, C, N and O were made to travel only as interstitials. This sort missed its lab check, of activation energies in metals. Differences between guests in one metal were off by 0.41 eV, or 148% of their measured size. Differences between metals' self-diffusion were off by 0.50 eV, or 54% of their measured size. Most guests' measurements are of the triple product, which includes segregation, and were compared with the route's top over the guest in the perfect crystal. The median of three of our higher-energy boundaries stood for a polycrystal. Each was taken in its easiest direction, though a real polycrystal needs the harder ones too."}], "members": [{"member": "Ni (fcc)"}, {"member": "Mo (bcc)", "note": "For Sn as an interstitial, or on a site beside an interstitial Mo atom, at the boundary: in this narrow cell it can travel through its periodic image, by a closed row of displaced atoms or by leaving a part of itself behind, which is no lone defect's route. Such forms, and the hops whose proposed paths do so, were set aside. For Sn as an interstitial, or on a site beside an interstitial Mo atom, at the boundary: its highest hop along [001] moves 5 atoms at once, by 8.6 Å in all, in a cell only 9.3 Å wide, so its barrier may depend on that width.", "r²SCAN": -1.65, "PBEsol": -1.58, "RPBE": -1.48}, {"member": "Rh (fcc)", "note": "For Sn as an interstitial, or on a site beside an interstitial Rh atom, at the boundary: in this narrow cell it can travel through its periodic image, by a closed row of displaced atoms or by leaving a part of itself behind, which is no lone defect's route. Such forms, and the hops whose proposed paths do so, were set aside. For Sn as an interstitial, or on a site beside an interstitial Rh atom, at the boundary: its highest hop along [001] moves 7 atoms at once, by 10.6 Å in all, in a cell only 9.7 Å wide, so its barrier may depend on that width.", "r²SCAN": -2.22, "PBEsol": -2.53, "RPBE": -2.11}, {"member": "Ir (fcc)", "r²SCAN": -2.32, "PBEsol": -2.69, "RPBE": -2.25}]}]}